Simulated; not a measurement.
{"material": "Fd-3m ZnAl₂O₄(110) on F-43m LiAlSi(110)", "family": "junctions of semiconductors and insulators", "design": {"substrate": "LiAlSi", "film": "ZnAl2O4", "fit": 1}, "method": "One abrupt interface between two stoichiometric slabs in vacuum, at 0 K, with the film strained to the substrate. Indices are on the axes of each space group's standard setting. Each crystal was relaxed beforehand in r²SCAN+rVV10 in VASP. The learned potential PET-MAD ranked its faces and endings, and with D3 chose the arrangement, and but for magnetic metals and some other magnets set the film's thinning and inner displacements and each slab's far face, which DFT holds as they are. r²SCAN+rVV10 in our DFT code (PAW, 480 eV, dipole correction) relaxed up to 6 Å on each side of the interface, and the same atoms of each slab alone, for up to three pairs of endings. The values are those of the pair with the highest work of separation less the cost of its two cuts, which is the potential's less what the bare slabs gain in DFT. Band edges are those of the unstrained bulk crystals in HSE06, plus any spin–orbit shift from r²SCAN in VASP, lined up by the atoms' potentials in each slab's middle, and followed to the interface along any field there.", "check_against_measurements": {"summary": "The valence offsets were compared with published measurements on 103 pairs, whatever face was measured, and the conduction offsets on 40, many of them derived from measured gaps. They were 0.91 and 0.93 eV off (root mean square). Half of the valence offsets were within 0.38 eV, but 19 missed by over 1 eV, and the worst by 3.9 eV. Sorted afterwards, those with a face that is said to be made neutral by a partly filled plane, or with a warning of a field, did no better than predicting no change, and those with a gap of over 6 eV were about 1.2 eV off. The work and the dipole are unchecked. About a fifth of the library was added after this comparison: most of its magnets, ordered alloys and semimetals, every crystal of over 24 atoms, and those with Pr, Nd or a noble gas.", "properties": {"valence offset": {"bar": "missed, with a mean error in a change of 0.92 eV, against a bar of 0.35 and 1.76 for predicting no change", "least_change_taken_as_resolved": "0.95 eV"}, "conduction offset": {"bar": "missed, with a mean error in a change of 0.70 eV, against a bar of 0.35 and 1.42 for predicting no change", "least_change_taken_as_resolved": "0.95 eV"}}}, "known_limit": "Our DFT code often warns that a k-mesh, which is shifted off Γ, lacks the crystal's symmetry. For 107 bulk crystals with that warning, the HSE06 gaps were within 0.1 eV of VASP's. Its effect on the slabs is untested.", "warnings": ["Nothing tests how far the two crystals would react in time, or whether this interface could be grown. Other faces, endings or oxygen contents can give very different values."], "caution": "Some of these results are doubtful; see the notes after them.", "substrate": {"formula": "LiAlSi", "space_group": "F-43m", "lattice_lengths_A": [5.909, 5.909, 5.909], "face": "(110)", "cells_in_the_ending": 1, "outer_planes_before_relaxing": "LiAlSi, LiAlSi at 2.1 Å", "on_the_relaxed_bare_face": "each element's outermost atom lies at a depth of 0.0 Å for Li, 0.3 Å for Si and 0.8 Å for Al", "hse06_gap_eV": 0.46, "r2scan_rvv10_gap_without_spin_orbit_coupling_eV": 0.27, "spin_orbit_coupling_included": false, "bare_ionisation_energy_eV": 4.07, "bare_electron_affinity_eV": 3.6}, "film": {"formula": "ZnAl2O4", "space_group": "Fd-3m", "lattice_lengths_A": [8.061, 8.061, 8.061], "face": "(110)", "cells_in_the_ending": 1, "outer_planes_before_relaxing": "AlO, O at 0.3 Å, Zn₂Al₂O₄ at 1.6 Å, Al₂O₂ at 2.9 Å (the cut goes through a plane of Al₂O₂, and leaves it partly filled, with AlO)", "on_the_relaxed_bare_face": "each element's outermost atom lies at a depth of 0.0 Å for O, 0.4 Å for Al and 1.2 Å for Zn", "note": "The lattice lengths are the unstrained crystal's, and the bare levels the strained film's.", "hse06_gap_eV": 6.04, "r2scan_rvv10_gap_without_spin_orbit_coupling_eV": 4.76, "spin_orbit_coupling_included": true, "bare_ionisation_energy_eV": 8.6, "bare_electron_affinity_eV": 2.56}, "fit": "1 cell of ZnAl₂O₄(110) on 2 of LiAlSi(110), with [1-10] along [001], in 49.4 Å² and 164 atoms; the film is strained by +3.7% and +3.7% in the plane and −1.9% along its normal", "values": {"valence_offset_eV": -4.24, "conduction_offset_eV": 1.34, "work_of_separation_J_per_m2": 1.72, "shortest_distance_across_A": 1.86, "interface_dipole_eV": 0.3, "alignment": "straddling (type I), with the lower conduction edge in LiAlSi and the higher valence edge in LiAlSi"}, "standard_errors": {}, "definitions": {"valence_offset_eV": "The film's valence edge less the substrate's.", "conduction_offset_eV": "The film's conduction edge less the substrate's.", "work_of_separation_J_per_m2": "The energy to part the interface into two relaxed slabs, with the film still strained.", "shortest_distance_across_A": "The shortest distance between an atom of the substrate and one of the film.", "interface_dipole_eV": "How far joining raises the film's levels against the substrate's, from where a common vacuum level puts them."}, "search": ["the learned potential PET-MAD, with D3's dispersion, relaxed 32 placings, and has a work of separation of 1.79 J/m² for this one", "LiAlSi ends, before relaxing and in one cell of its face, in LiAlSi, LiAlSi at 2.1 Å", "ZnAl₂O₄ ends, before relaxing and in one cell of its face, in AlO, O at 0.3 Å, Zn₂Al₂O₄ at 1.6 Å, Al₂O₂ at 2.9 Å (the cut goes through a plane of Al₂O₂, and leaves it partly filled, with AlO)"], "other_endings": [], "bonding": "shortest distance across 1.86 Å (O–Al, the film's atom first); contacts within 1.17 times their covalent radii and 0.7 Å of both atoms' shortest: O–Al 4.1 per nm² at 1.86–1.89 Å, O–Li 2.0 per nm² at 1.98 Å, Zn–Si 2.0 per nm² at 2.60 Å", "structure": {"cell_A": [[0.0, 5.909, 0.0], [-8.356, 0.0, 0.0], [0.0, 0.0, 56.0]], "symbols": "Li Al Si Li Al Si Li Al Si Li Al Si Li Al Si Li Al Si Li Al Si Li Al Si Li Al Si Li Al Si Li Al Si Li Al Si Li Al Si Li Al Si Li Al Si Li Al Si Li Al Si Li Al Si Li Al Si Li Al Si Li Al Si Li Al Si O Al O Zn Zn Al Al O O O O O O Al Al O O Zn Zn Al Al O O O O O O Al Al O O Zn Zn Al Al O O O O O O Al Al O O Zn Zn Al Al O O O O O O Al Al O O Zn Zn Al Al O O O O O O Al Al O O Zn Zn Al Al O O O O O O Al Al O O Zn Zn Al Al O O O O O Al O", "substrate_atoms": 66, "positions_from_the_learned_potential_A": [[-4.18, 0.16, 6.87], [-8.35, 3.34, 7.65], [-2.09, 4.47, 7.12], [-2.09, 2.92, 9.32], [-2.08, 5.86, 9.22], [-8.35, 1.43, 9.25], [-4.18, 0.01, 11.36], [-4.18, 2.97, 11.34], [-2.09, 4.44, 11.37], [-2.09, 2.95, 13.43], [-2.09, 0.0, 13.43], [-4.18, 1.48, 13.43], [-0.0, 5.91, 15.52], [-4.18, 2.95, 15.52], [-2.09, 4.43, 15.52], [-2.09, 2.95, 17.61], [-2.09, 0.0, 17.61], [-4.18, 1.48, 17.61], [-4.18, 0.0, 19.7], [-0.0, 2.95, 19.7], [-2.09, 4.43, 19.7], [-2.09, 2.95, 21.79], [-2.09, 5.91, 21.79], [-0.0, 1.48, 21.79], [-4.18, 5.91, 23.88], [-4.18, 2.97, 23.88], [-2.09, 4.44, 23.87], [-2.07, 2.98, 26.01], [-2.08, 0.02, 25.98], [-4.18, 1.48, 25.93], [-4.36, 0.22, 28.15], [-4.3, 3.1, 27.93], [-2.07, 4.53, 28.12], [-8.35, 0.16, 6.87], [-4.18, 3.34, 7.65], [-6.27, 4.47, 7.12], [-6.27, 2.92, 9.32], [-6.26, 5.86, 9.22], [-4.17, 1.43, 9.25], [-8.36, 0.01, 11.36], [-8.35, 2.97, 11.34], [-6.27, 4.44, 11.37], [-6.27, 2.95, 13.43], [-6.27, 0.0, 13.43], [0.0, 1.48, 13.43], [-4.18, 5.91, 15.52], [0.0, 2.95, 15.52], [-6.27, 4.43, 15.52], [-6.27, 2.95, 17.61], [-6.27, 0.0, 17.61], [0.0, 1.48, 17.61], [0.0, 0.0, 19.7], [-4.18, 2.95, 19.7], [-6.27, 4.43, 19.7], [-6.27, 2.95, 21.79], [-6.27, 5.91, 21.79], [-4.18, 1.48, 21.79], [-8.35, 5.91, 23.88], [-0.0, 2.95, 23.88], [-6.27, 4.43, 23.82], [-6.28, 2.97, 25.92], [-6.29, 5.87, 25.94], [-0.0, 1.47, 25.93], [-8.18, 0.28, 28.4], [-8.31, 3.11, 27.92], [-6.29, 4.49, 27.98], [-0.58, 2.02, 49.13], [-2.2, 2.01, 48.68], [-4.04, 2.01, 48.74], [-7.46, 2.01, 47.9], [-1.41, 4.96, 47.28], [-4.41, 0.7, 47.42], [-4.41, 3.32, 47.41], [-2.42, 3.36, 47.47], [-6.18, 3.52, 47.5], [-2.42, 0.65, 47.47], [-6.18, 0.5, 47.5], [-4.12, 2.01, 46.14], [-4.36, 4.96, 46.5], [-6.44, 4.96, 46.39], [-2.18, 2.01, 46.05], [-0.28, 2.01, 46.03], [-8.34, 4.96, 46.07], [-3.25, 4.96, 44.78], [-5.5, 2.01, 44.71], [-0.08, 3.47, 44.78], [-0.08, 0.55, 44.78], [-6.53, 0.34, 44.77], [-2.06, 0.67, 44.74], [-6.54, 3.67, 44.77], [-2.06, 3.34, 44.74], [-8.35, 4.96, 43.53], [-0.24, 2.01, 43.52], [-2.21, 2.01, 43.38], [-6.38, 4.96, 43.38], [-4.42, 4.96, 43.23], [-4.17, 2.01, 43.23], [-7.38, 2.01, 41.98], [-1.21, 4.96, 41.98], [-4.3, 0.53, 41.98], [-4.3, 3.48, 41.98], [-2.35, 3.31, 41.98], [-6.24, 3.66, 41.98], [-2.34, 0.7, 41.98], [-6.25, 0.37, 41.98], [-4.17, 2.01, 40.73], [-4.42, 4.96, 40.73], [-6.39, 4.96, 40.58], [-2.21, 2.01, 40.58], [-0.24, 2.01, 40.43], [-8.35, 4.96, 40.43], [-3.2, 4.97, 39.18], [-5.39, 2.0, 39.18], [-0.12, 3.48, 39.18], [-0.12, 0.53, 39.18], [-6.53, 0.35, 39.18], [-2.06, 0.71, 39.18], [-6.52, 3.65, 39.18], [-2.07, 3.32, 39.18], [-8.35, 4.96, 37.93], [-0.24, 2.01, 37.93], [-2.21, 2.01, 37.79], [-6.38, 4.96, 37.78], [-4.42, 4.96, 37.64], [-4.17, 2.01, 37.64], [-7.38, 2.01, 36.39], [-1.21, 4.96, 36.39], [-4.3, 0.53, 36.39], [-4.3, 3.48, 36.39], [-2.35, 3.31, 36.39], [-6.24, 3.66, 36.39], [-2.34, 0.7, 36.39], [-6.25, 0.37, 36.39], [-4.17, 2.01, 35.14], [-4.42, 4.96, 35.14], [-6.39, 4.96, 34.99], [-2.21, 2.01, 34.99], [-0.24, 2.01, 34.84], [-8.35, 4.96, 34.84], [-3.16, 4.96, 33.65], [-5.5, 2.01, 33.7], [-0.1, 3.49, 33.6], [-0.1, 0.53, 33.6], [-6.55, 0.34, 33.57], [-2.04, 0.69, 33.61], [-6.56, 3.68, 33.59], [-2.04, 3.32, 33.63], [-0.03, 4.97, 32.2], [-0.24, 2.01, 32.33], [-2.15, 2.0, 32.3], [-6.48, 4.97, 32.05], [-4.27, 4.98, 31.96], [-4.12, 2.01, 32.23], [-7.3, 2.02, 30.83], [-1.28, 4.97, 30.59], [-4.32, 0.65, 31.06], [-4.33, 3.4, 31.06], [-2.4, 3.31, 30.94], [-6.1, 3.53, 30.97], [-2.4, 0.74, 30.86], [-6.1, 0.48, 30.91], [-4.07, 2.01, 29.49], [-2.13, 2.1, 29.62], [-0.35, 1.93, 29.3]], "relaxed_positions_A": [[-4.18, 0.16, 6.87], [-8.35, 3.34, 7.65], [-2.09, 4.47, 7.12], [-2.09, 2.92, 9.32], [-2.08, 5.86, 9.22], [-8.35, 1.43, 9.25], [-4.18, 0.01, 11.36], [-4.18, 2.97, 11.34], [-2.09, 4.44, 11.37], [-2.09, 2.95, 13.43], [-2.09, 0.0, 13.43], [-4.18, 1.48, 13.43], [0.0, 5.91, 15.52], [-4.18, 2.95, 15.52], [-2.09, 4.43, 15.52], [-2.09, 2.95, 17.61], [-2.09, 0.0, 17.61], [-4.18, 1.48, 17.61], [-4.18, 0.0, 19.7], [0.0, 2.95, 19.7], [-2.09, 4.43, 19.7], [-2.09, 2.95, 21.79], [-2.09, 5.91, 21.79], [0.0, 1.48, 21.79], [-4.18, 5.91, 23.88], [-4.17, 2.96, 23.88], [-2.08, 4.43, 23.89], [-2.05, 2.96, 25.99], [-2.05, 0.0, 25.98], [-4.15, 1.47, 25.98], [-4.27, 0.05, 28.07], [-4.31, 3.03, 27.96], [-2.04, 4.46, 28.16], [-8.35, 0.16, 6.87], [-4.18, 3.34, 7.65], [-6.27, 4.47, 7.12], [-6.27, 2.92, 9.32], [-6.26, 5.86, 9.22], [-4.17, 1.43, 9.25], [-8.36, 0.01, 11.36], [-8.35, 2.97, 11.34], [-6.27, 4.44, 11.37], [-6.27, 2.95, 13.43], [-6.27, 0.0, 13.43], [0.0, 1.48, 13.43], [-4.18, 5.91, 15.52], [0.0, 2.95, 15.52], [-6.27, 4.43, 15.52], [-6.27, 2.95, 17.61], [-6.27, 0.0, 17.61], [0.0, 1.48, 17.61], [0.0, 0.0, 19.7], [-4.18, 2.95, 19.7], [-6.27, 4.43, 19.7], [-6.27, 2.95, 21.79], [-6.27, 5.91, 21.79], [-4.18, 1.48, 21.79], [-8.34, 5.91, 23.87], [0.01, 2.95, 23.87], [-6.26, 4.43, 23.86], [-6.26, 2.96, 25.94], [-6.27, 5.86, 25.98], [0.02, 1.45, 25.96], [-8.21, 0.26, 28.38], [-8.3, 3.06, 27.92], [-6.27, 4.46, 28.1], [-0.61, 2.04, 49.16], [-2.23, 2.03, 48.71], [-4.07, 2.03, 48.77], [-7.49, 2.03, 47.93], [-1.45, 4.99, 47.31], [-4.44, 0.72, 47.44], [-4.44, 3.35, 47.44], [-2.45, 3.39, 47.5], [-6.21, 3.55, 47.53], [-2.45, 0.68, 47.5], [-6.21, 0.52, 47.53], [-4.16, 2.03, 46.17], [-4.4, 4.99, 46.53], [-6.47, 4.99, 46.42], [-2.21, 2.03, 46.08], [-0.31, 2.03, 46.06], [-8.37, 4.99, 46.1], [-3.28, 4.99, 44.81], [-5.53, 2.03, 44.74], [-0.11, 3.49, 44.81], [-0.11, 0.57, 44.81], [-6.57, 0.37, 44.8], [-2.1, 0.7, 44.77], [-6.57, 3.7, 44.8], [-2.09, 3.37, 44.77], [-8.38, 4.99, 43.55], [-0.28, 2.03, 43.55], [-2.24, 2.03, 43.41], [-6.42, 4.99, 43.41], [-4.45, 4.99, 43.26], [-4.2, 2.04, 43.26], [-7.42, 2.04, 42.01], [-1.24, 4.98, 42.01], [-4.33, 0.55, 42.01], [-4.33, 3.51, 42.01], [-2.39, 3.33, 42.01], [-6.27, 3.69, 42.01], [-2.38, 0.72, 42.01], [-6.28, 0.39, 42.01], [-4.21, 2.03, 40.76], [-4.45, 4.98, 40.76], [-6.42, 4.99, 40.61], [-2.24, 2.03, 40.61], [-0.28, 2.03, 40.46], [-8.38, 4.99, 40.46], [-3.24, 4.99, 39.21], [-5.42, 2.03, 39.21], [-0.15, 3.51, 39.21], [-0.15, 0.56, 39.21], [-6.56, 0.38, 39.21], [-2.09, 0.73, 39.21], [-6.55, 3.68, 39.21], [-2.1, 3.35, 39.21], [-8.38, 4.99, 37.96], [-0.28, 2.03, 37.96], [-2.24, 2.03, 37.81], [-6.42, 4.99, 37.81], [-4.45, 4.99, 37.67], [-4.2, 2.04, 37.67], [-7.42, 2.04, 36.42], [-1.24, 4.98, 36.42], [-4.33, 0.55, 36.42], [-4.33, 3.51, 36.42], [-2.39, 3.33, 36.42], [-6.27, 3.69, 36.41], [-2.38, 0.72, 36.42], [-6.28, 0.39, 36.42], [-4.21, 2.03, 35.16], [-4.45, 4.98, 35.16], [-6.42, 4.99, 35.02], [-2.24, 2.03, 35.02], [-0.28, 2.03, 34.87], [-8.38, 4.99, 34.87], [-3.2, 4.98, 33.64], [-5.53, 2.04, 33.69], [-0.14, 3.52, 33.61], [-0.14, 0.55, 33.61], [-6.58, 0.36, 33.62], [-2.08, 0.72, 33.65], [-6.59, 3.71, 33.64], [-2.08, 3.35, 33.67], [-0.06, 5.0, 32.26], [-0.28, 2.04, 32.37], [-2.19, 2.03, 32.32], [-6.5, 5.0, 32.07], [-4.32, 5.01, 31.98], [-4.15, 2.03, 32.25], [-7.34, 2.04, 30.82], [-1.34, 5.01, 30.6], [-4.36, 0.69, 31.04], [-4.36, 3.42, 31.07], [-2.42, 3.35, 31.0], [-6.14, 3.55, 31.03], [-2.42, 0.79, 30.88], [-6.14, 0.51, 30.96], [-4.09, 2.04, 29.55], [-2.14, 2.17, 29.65], [-0.37, 1.92, 29.32]], "largest_force_eV_per_A": 0.065}, "notes_on_the_results": {"warnings": ["ZnAl₂O₄'s bare levels, and so the dipole, are those of its partly filled plane, and may be far from a real surface's. So may the line-up, where the crystals hardly bond."]}, "run_times": ["structure search with the learned potential PET-MAD and D3 (164 atoms): 602 s on 16 vCPUs (AMD EPYC).", "r²SCAN+rVV10 potentials and edges of a bulk crystal in our DFT code, 2 runs (3 to 14 atoms): 7 to 9 s each on 16 vCPUs (AMD EPYC, Intel Xeon).", "HSE06 band edges of a bulk crystal in our DFT code, 2 runs (3 to 14 atoms): 5 to 9 s each on 16 vCPUs (AMD EPYC).", "r²SCAN+rVV10 relaxation of a slab in our DFT code, 3 runs (66 to 164 atoms): 26 to 258 s each on 16 vCPUs (AMD EPYC, Intel Xeon).", "r²SCAN+rVV10 single point of a slab in our DFT code, 3 runs (66 to 164 atoms): 18 to 333 s each on 16 vCPUs (AMD EPYC, Intel Xeon)."]}